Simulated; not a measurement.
{"series": "Reactions of Rh(C2H4)2Cp in the gas: exchange at Rh–Cp", "what_changes": "the other molecule", "about": "These values are gathered from the members' own records, and the series may have further members that aren't given here. A pair of members is compared in the methods that have both. The methods disagree on it if two put it in opposite orders, each by more than any stated margin, and it's otherwise too close to tell if one is within that margin. Signs are counted likewise. A percentage is null where the mean size is within the margin. Agreement between methods doesn't show that they're right.", "quantities": [{"quantity": "the reaction's enthalpy at 298 K, in kJ/mol", "methods_and_checks": ["Single points in def2-TZVPD in PySCF, on ωB97X-D3(BJ) structures (or in a few cases ωB97X-V's) that the learned potential OrbMol-v2 proposed, with harmonic thermal terms. Each is one reaction of free molecules in the gas, which was listed by rule, and the pair may react faster in another way. Against measurements on small molecules, ωB97M-V missed three of our five marks. Its reaction enthalpies are off by 7 kJ/mol on average (8%) in 27 cases with no transition metal, which passed, and by 20 (24%) in 14 with one, which missed. Its 16 rates of abstraction are off threefold on average, which passed. Its 12 other rates are off twentyfold, and their changes between like cases by 106%, which missed. The worst are its only two of transition metals: Ti(NMe2)4 with NH3 is ten million times too slow, for no known reason, and Fe(CO)4 with H2, which changes spin, 20,000 times too fast. Its 20 activation energies are off by 7 kJ/mol (42%), which missed. In that order CCSD(T), which lacks that Ti case, is off by 6%, 16%, elevenfold, eightfold and 21%. Four more cases have no calculated rate. Nearly all the rates are of silanes and germanes, and none is of Mo, W, Ru, Rh or Ir, nor of an exchange between centres, a silylation, an addition to an oxo or a transfer of O."], "members": [{"member": "Rh(C2H4)2Cp + Al(CH3)3 → Rh(C2H4)2(CH3) + Al(CH3)2Cp (Cp is cyclopentadienyl, C5H5)", "ωB97M-V": 128.3, "PW6B95-D3(BJ)": 116.9, "PBE0-D3(BJ)": 120.8, "r²SCAN-D4": 118.1}, {"member": "Rh(C2H4)2Cp + AlCl3 → Rh(C2H4)2Cl + AlCpCl2 (Cp is cyclopentadienyl, C5H5)", "note": "Its own record has doubts.", "ωB97M-V": 142.1, "PW6B95-D3(BJ)": 128.0, "PBE0-D3(BJ)": 132.1, "r²SCAN-D4": 137.5}, {"member": "Rh(C2H4)2Cp + AlH3 → RhH(C2H4)2 + AlH2Cp (Cp is cyclopentadienyl, C5H5)", "ωB97M-V": 82.8, "PW6B95-D3(BJ)": 73.2, "PBE0-D3(BJ)": 73.9, "r²SCAN-D4": 75.4}, {"member": "Rh(C2H4)2Cp + CH3C(O)OH → Rh(CH3C(O)O)(C2H4)2 + CpH (Cp is cyclopentadienyl, C5H5)", "note": "Its own record has doubts.", "ωB97M-V": 74.2, "PW6B95-D3(BJ)": 78.0, "PBE0-D3(BJ)": 82.0, "r²SCAN-D4": 68.5}, {"member": "Rh(C2H4)2Cp + CH3CH2OH → Rh(CH3CH2O)(C2H4)2 + CpH (Cp is cyclopentadienyl, C5H5)", "ωB97M-V": 164.2, "PW6B95-D3(BJ)": 163.3, "PBE0-D3(BJ)": 162.8, "r²SCAN-D4": 149.2}, {"member": "Rh(C2H4)2Cp + CH3OH → Rh(C2H4)2(CH3O) + CpH (Cp is cyclopentadienyl, C5H5)", "ωB97M-V": 167.9, "PW6B95-D3(BJ)": 166.8, "PBE0-D3(BJ)": 166.9, "r²SCAN-D4": 153.3}, {"member": "Rh(C2H4)2Cp + CH3SH → Rh(C2H4)2(CH3S) + CpH (Cp is cyclopentadienyl, C5H5)", "note": "Its own record has doubts.", "ωB97M-V": 118.3, "PW6B95-D3(BJ)": 112.5, "PBE0-D3(BJ)": 111.3, "r²SCAN-D4": 108.0}, {"member": "Rh(C2H4)2Cp + HBr → Rh(C2H4)2Br + CpH (Cp is cyclopentadienyl, C5H5)", "ωB97M-V": 75.3, "PW6B95-D3(BJ)": 70.5, "PBE0-D3(BJ)": 70.0, "r²SCAN-D4": 72.0}, {"member": "Rh(C2H4)2Cp + HCOOH → Rh(C2H4)2(HCOO) + CpH (Cp is cyclopentadienyl, C5H5)", "note": "Its own record has doubts.", "ωB97M-V": 78.0, "PW6B95-D3(BJ)": 81.8, "PBE0-D3(BJ)": 86.3, "r²SCAN-D4": 73.7}, {"member": "Rh(C2H4)2Cp + HCl → Rh(C2H4)2Cl + CpH (Cp is cyclopentadienyl, C5H5)", "note": "Its own record has doubts.", "ωB97M-V": 91.0, "PW6B95-D3(BJ)": 87.3, "PBE0-D3(BJ)": 87.2, "r²SCAN-D4": 86.4}, {"member": "Rh(C2H4)2Cp + HI → Rh(C2H4)2I + CpH (Cp is cyclopentadienyl, C5H5)", "ωB97M-V": 70.2, "PW6B95-D3(BJ)": 62.8, "PBE0-D3(BJ)": 61.6, "r²SCAN-D4": 65.9}, {"member": "Rh(C2H4)2Cp + N2H4 → Rh(NH2NH)(C2H4)2 + CpH (Cp is cyclopentadienyl, C5H5)", "ωB97M-V": 129.5, "PW6B95-D3(BJ)": 128.2, "PBE0-D3(BJ)": 124.3, "r²SCAN-D4": 110.4}, {"member": "Rh(C2H4)2Cp + PH3 → Rh(C2H4)2(PH2) + CpH (Cp is cyclopentadienyl, C5H5)", "ωB97M-V": 119.8, "PW6B95-D3(BJ)": 112.3, "PBE0-D3(BJ)": 105.5, "r²SCAN-D4": 103.8}, {"member": "Rh(C2H4)2Cp + SiH4 → Rh(C2H4)2(SiH3) + CpH (Cp is cyclopentadienyl, C5H5)", "note": "Its own record has doubts.", "ωB97M-V": 106.6, "PW6B95-D3(BJ)": 102.2, "PBE0-D3(BJ)": 95.8, "r²SCAN-D4": 98.6}], "agreement": {"margin": 4.0, "all methods": {"on_each_member's_sign": {"agree": 14, "disagree": 0}, "on_each_pair's_order": {"agree": 78, "disagree": 3, "too_close_to_tell": 10}}, "PW6B95-D3(BJ) against ωB97M-V": {"on_each_member's_sign": {"agree": 14, "disagree": 0}, "on_each_pair's_order": {"agree": 80, "disagree": 2, "too_close_to_tell": 9}, "mean_difference": -4.6, "mean_absolute_difference_as_percent_of_the_mean_size": 5.1, "mean_absolute_difference_in_changes_between_members_as_percent_of_their_mean_size": 15.8}, "PBE0-D3(BJ) against ωB97M-V": {"on_each_member's_sign": {"agree": 14, "disagree": 0}, "on_each_pair's_order": {"agree": 80, "disagree": 2, "too_close_to_tell": 9}, "mean_difference": -4.84, "mean_absolute_difference_as_percent_of_the_mean_size": 6.5, "mean_absolute_difference_in_changes_between_members_as_percent_of_their_mean_size": 18.7}, "r²SCAN-D4 against ωB97M-V": {"on_each_member's_sign": {"agree": 14, "disagree": 0}, "on_each_pair's_order": {"agree": 81, "disagree": 0, "too_close_to_tell": 10}, "mean_difference": -9.1, "mean_absolute_difference_as_percent_of_the_mean_size": 8.2, "mean_absolute_difference_in_changes_between_members_as_percent_of_their_mean_size": 15.3}}}, {"quantity": "the enthalpy of the fastest path's highest saddle over the free reactants at 298 K, in kJ/mol", "methods_and_checks": ["Single points in def2-TZVPD in PySCF, on ωB97X-D3(BJ) structures (or in a few cases ωB97X-V's) that the learned potential OrbMol-v2 proposed, with harmonic thermal terms. Each is one reaction of free molecules in the gas, which was listed by rule, and the pair may react faster in another way. Against measurements on small molecules, ωB97M-V missed three of our five marks. Its reaction enthalpies are off by 7 kJ/mol on average (8%) in 27 cases with no transition metal, which passed, and by 20 (24%) in 14 with one, which missed. Its 16 rates of abstraction are off threefold on average, which passed. Its 12 other rates are off twentyfold, and their changes between like cases by 106%, which missed. The worst are its only two of transition metals: Ti(NMe2)4 with NH3 is ten million times too slow, for no known reason, and Fe(CO)4 with H2, which changes spin, 20,000 times too fast. Its 20 activation energies are off by 7 kJ/mol (42%), which missed. In that order CCSD(T), which lacks that Ti case, is off by 6%, 16%, elevenfold, eightfold and 21%. Four more cases have no calculated rate. Nearly all the rates are of silanes and germanes, and none is of Mo, W, Ru, Rh or Ir, nor of an exchange between centres, a silylation, an addition to an oxo or a transfer of O."], "members": [{"member": "Rh(C2H4)2Cp + Al(CH3)3 → Rh(C2H4)2(CH3) + Al(CH3)2Cp (Cp is cyclopentadienyl, C5H5)", "ωB97M-V": 77.2, "PW6B95-D3(BJ)": 68.7, "PBE0-D3(BJ)": 72.4, "r²SCAN-D4": 64.7}, {"member": "Rh(C2H4)2Cp + AlCl3 → Rh(C2H4)2Cl + AlCpCl2 (Cp is cyclopentadienyl, C5H5)", "note": "Its own record has doubts.", "ωB97M-V": 5.3, "PW6B95-D3(BJ)": 0.0, "PBE0-D3(BJ)": -5.0, "r²SCAN-D4": -10.3}, {"member": "Rh(C2H4)2Cp + AlH3 → RhH(C2H4)2 + AlH2Cp (Cp is cyclopentadienyl, C5H5)", "ωB97M-V": 17.9, "PW6B95-D3(BJ)": 8.3, "PBE0-D3(BJ)": 9.0, "r²SCAN-D4": 5.4}, {"member": "Rh(C2H4)2Cp + CH3C(O)OH → Rh(CH3C(O)O)(C2H4)2 + CpH (Cp is cyclopentadienyl, C5H5)", "note": "Its own record has doubts.", "ωB97M-V": 110.7, "PW6B95-D3(BJ)": 109.0, "PBE0-D3(BJ)": 99.6, "r²SCAN-D4": 76.5}, {"member": "Rh(C2H4)2Cp + CH3CH2OH → Rh(CH3CH2O)(C2H4)2 + CpH (Cp is cyclopentadienyl, C5H5)", "ωB97M-V": 128.1, "PW6B95-D3(BJ)": 129.8, "PBE0-D3(BJ)": 122.0, "r²SCAN-D4": 100.7}, {"member": "Rh(C2H4)2Cp + CH3OH → Rh(C2H4)2(CH3O) + CpH (Cp is cyclopentadienyl, C5H5)", "ωB97M-V": 126.2, "PW6B95-D3(BJ)": 125.7, "PBE0-D3(BJ)": 118.4, "r²SCAN-D4": 97.0}, {"member": "Rh(C2H4)2Cp + CH3SH → Rh(C2H4)2(CH3S) + CpH (Cp is cyclopentadienyl, C5H5)", "note": "Its own record has doubts.", "ωB97M-V": 109.6, "PW6B95-D3(BJ)": 98.3, "PBE0-D3(BJ)": 83.0, "r²SCAN-D4": 74.6}, {"member": "Rh(C2H4)2Cp + HBr → Rh(C2H4)2Br + CpH (Cp is cyclopentadienyl, C5H5)", "ωB97M-V": 81.1, "PW6B95-D3(BJ)": 72.8, "PBE0-D3(BJ)": 67.9, "r²SCAN-D4": 58.8}, {"member": "Rh(C2H4)2Cp + HCOOH → Rh(C2H4)2(HCOO) + CpH (Cp is cyclopentadienyl, C5H5)", "note": "Its own record has doubts.", "ωB97M-V": 110.1, "PW6B95-D3(BJ)": 107.5, "PBE0-D3(BJ)": 98.2, "r²SCAN-D4": 75.5}, {"member": "Rh(C2H4)2Cp + HCl → Rh(C2H4)2Cl + CpH (Cp is cyclopentadienyl, C5H5)", "note": "Its own record has doubts.", "ωB97M-V": 101.8, "PW6B95-D3(BJ)": 93.6, "PBE0-D3(BJ)": 90.3, "r²SCAN-D4": 78.4}, {"member": "Rh(C2H4)2Cp + HI → Rh(C2H4)2I + CpH (Cp is cyclopentadienyl, C5H5)", "ωB97M-V": 70.8, "PW6B95-D3(BJ)": 61.2, "PBE0-D3(BJ)": 52.5, "r²SCAN-D4": 45.7}, {"member": "Rh(C2H4)2Cp + N2H4 → Rh(NH2NH)(C2H4)2 + CpH (Cp is cyclopentadienyl, C5H5)", "ωB97M-V": 141.9, "PW6B95-D3(BJ)": 138.2, "PBE0-D3(BJ)": 124.7, "r²SCAN-D4": 101.0}, {"member": "Rh(C2H4)2Cp + PH3 → Rh(C2H4)2(PH2) + CpH (Cp is cyclopentadienyl, C5H5)", "ωB97M-V": 144.6, "PW6B95-D3(BJ)": 131.3, "PBE0-D3(BJ)": 113.8, "r²SCAN-D4": 108.3}, {"member": "Rh(C2H4)2Cp + SiH4 → Rh(C2H4)2(SiH3) + CpH (Cp is cyclopentadienyl, C5H5)", "note": "Its own record has doubts.", "ωB97M-V": 137.3, "PW6B95-D3(BJ)": 131.6, "PBE0-D3(BJ)": 132.4, "r²SCAN-D4": 127.9}], "agreement": {"margin": 4.0, "all methods": {"on_each_member's_sign": {"agree": 13, "disagree": 1}, "on_each_pair's_order": {"agree": 75, "disagree": 7, "too_close_to_tell": 9}}, "PW6B95-D3(BJ) against ωB97M-V": {"on_each_member's_sign": {"agree": 13, "disagree": 0, "too_close_to_tell": 1}, "on_each_pair's_order": {"agree": 82, "disagree": 0, "too_close_to_tell": 9}, "mean_difference": -6.19, "mean_absolute_difference_as_percent_of_the_mean_size": 6.6, "mean_absolute_difference_in_changes_between_members_as_percent_of_their_mean_size": 10.7}, "PBE0-D3(BJ) against ωB97M-V": {"on_each_member's_sign": {"agree": 13, "disagree": 1}, "on_each_pair's_order": {"agree": 79, "disagree": 5, "too_close_to_tell": 7}, "mean_difference": -13.1, "mean_absolute_difference_as_percent_of_the_mean_size": 13.5, "mean_absolute_difference_in_changes_between_members_as_percent_of_their_mean_size": 17.8}, "r²SCAN-D4 against ωB97M-V": {"on_each_member's_sign": {"agree": 13, "disagree": 1}, "on_each_pair's_order": {"agree": 78, "disagree": 2, "too_close_to_tell": 11}, "mean_difference": -25.6, "mean_absolute_difference_as_percent_of_the_mean_size": 26.3, "mean_absolute_difference_in_changes_between_members_as_percent_of_their_mean_size": 24.8}}}]}